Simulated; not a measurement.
{"property": "local vibrational modes of a defect", "host": "diamond", "formula": "C", "defect": "Sn on a site of C paired with an interstitial H", "symbol": "Sn_C–H_i", "charge": "+1", "space_group_of_the_host": "Fd-3m", "series": ["Local modes of an interstitial H paired with another defect, in diamond", "Local modes of Sn_C–H_i in diamond, by charge", "Local modes of Sn_C–H_i(+1) across hosts"], "method": "Every value is calculated by DFT, and not measured, in the plane-wave PAW program VASP 6.6.1, and is in the meta-GGA r²SCAN unless it's under another method's name. The cell has 96 sites, on the lattice of r²SCAN in our DFT code, with one mean-value k-point, a cutoff of 500 eV and the PAW files C_GW_new, H_GW and Sn_d. Its charge has a uniform background, and its forces no correction for that. Each run began with a rough one in PBEsol, from neutral atoms, whose mismatch in charge can set off a BRMIX warning there. The form and spin that it starts from were the lowest at this charge in HSE06, in a search of many sites, shapes and spins in our DFT code, on an earlier build, in which this charge is stable for some Fermi levels. That leaves out states whose carrier spreads into the host's bands. Such a search misses a lower form in about 4% of cases. r²SCAN relaxed that start, and moved the light atom (H#1) by ±0.02 Å along three axes. The other force constants began as the perfect supercell's in r²SCAN, with guessed springs for new bonds. Those that a local mode needs were then calculated, by further moves along it, until at least 95% of it lay along calculated moves. That analysis is by our own code. To compare methods, the screened hybrid HSE06 and the GGAs PBEsol and RPBE were each set to relax the defect in that cell, and to move it there along the highest of those modes, up to three (only the highest of a degenerate set), allowing for a small change in their shape. All keep that one lattice. Each method's own would change its values. A stretch's anharmonic levels solve Schrödinger's equation on r²SCAN's curve along that mode alone. That leaves out its coupling to bends, rotation and the neighbours' own motion, which matters most for H between two atoms or in a strong hydrogen bond. There is no dispersion term, spin–orbit coupling, temperature or zero-point expansion of the lattice.", "lab_check": "For modes of H, r²SCAN passed a check against 43 measured lines, mostly stretches, in Si, Ge, III–V and II–VI compounds and oxides. Taking the anharmonic fundamental where one is given, it was 3.3% off on average and 12% at worst, and its changes between defects in one host were 15% off, with the right sign in all 61 that were over 3%. Ten of those stretches have only a harmonic value, which was 5% too high on average. With the same anharmonic shifts, HSE06 was about 4% off (mostly too high), PBEsol 6% (mostly too low) and RPBE 3%. Over both H and heavier atoms, 45 isotope shifts were 4.6% off. Most of the measured lines were read in abstracts, reviews and tables, and no mode in a gap of the host's bands was among them.", "known_error": "In 95 defects in oxides, nitrides and other crystals with wide gaps, a cell of about twice this size changed local modes by 0.5% on average and 2.6% at most, but for one that relaxed otherwise. A 2×2×2 k-mesh changed those of about 120 defects by 0.2% on average and 3% at most. Harder PAW files at 950 eV changed 115 defects' modes by 0.5% on average and 7% at most. Moving every atom changed three defects' by at most 0.2%. A mode near a band's edge can count as local in one cell and not in another, and one can be missed if it's weakly localised, above all in a gap, or if it lies mostly on a displaced neighbour. Under 1,000 cm⁻¹ HSE06's values, which come from its forces, are now and then rough. ", "definitions": "A local mode here lies outside the perfect crystal's phonon bands (over 1% above their top, or in a gap and 2.5% clear of them), and has at least 30% of its kinetic energy on the light atoms and their neighbours. The defect's other atoms may have modes of their own, which are given apart, and only where they were calculated and lie over 2% above the bands. The point group is that of the atoms within about 3 Å of the defect, to 0.05 Å. Modes that it makes degenerate are given as one, at their mean, since the cell's shape and its k-points can split them, and can lower the point group too. Wavenumbers are harmonic unless they're called anharmonic, and are for each element's commonest isotope. Whether a mode shows in infrared absorption or Raman scattering isn't calculated. A light atom's force constants and own wavenumbers are with every other atom held, along its three principal axes, and aren't lines of a spectrum. Its quartiles are those of the wavenumbers among which its kinetic energy along that axis is shared once all atoms move. Inside the host's bands these are rough, since they rest mostly on the perfect crystal's force constants, and are no sharp lines. A small v is a vacancy.", "structure_in_r²SCAN": {"shape": "One H lies between the sites, with 1 C at 1.03 Å. One Sn lies on a 4-fold site of C, with 7 C at 1.88 to 2.57 Å. Those two atoms are 2.97 Å apart.", "point_group": "within 0.15 Å of C3v", "atoms_Å": {"H#1": "0.000 0.000 0.000", "C#2": "0.600 -0.585 0.603", "Sn#3": "1.723 -1.704 1.721", "C#4": "1.798 0.106 -0.088", "C#5": "0.894 0.989 -0.968", "C#6": "-0.095 -1.786 -0.097", "C#7": "-0.982 -0.879 -0.980", "C#8": "-0.960 1.001 0.891"}, "largest_force_left_eV/Å": 0.002}, "electrons_in_r²SCAN": {"net_spin_μB": 0, "least_gap_within_one_spin_at_the_k_point_eV": 3.25, "energies_of_other_net_spins_above_it_unrelaxed_eV": {"2 μB": 3.27}}, "top_of_the_host's_phonon_bands_in_r²SCAN": "1349 cm⁻¹, from the force constants of a perfect cell of 216 sites.", "local_modes": [{"r²SCAN_wavenumber_cm⁻¹": 3325, "degeneracy": 1, "lies": "146% above the host's phonon bands", "motion": "It mainly stretches C#2–H#1.", "shares_of_its_kinetic_energy": {"H#1": 0.93, "C#2": 0.07}, "moves_for_a_longest_of_1": {"H#1": "-0.58 0.57 -0.58", "C#2": "0.05 -0.04 0.05"}, "changes_of_bonds_with_those_moves": {"H#1–C#2": 1.08}, "direction_of_H#1's_move": "1° from a ⟨111⟩ direction", "isotopes_in_r²SCAN": [{"change": "D in place of H at H#1", "wavenumber_cm⁻¹": 2438, "shift_cm⁻¹": -886.5, "ratio_of_H's_to_D's": 1.364}, {"change": "¹³C in place of ¹²C at C#2", "wavenumber_cm⁻¹": 3316, "shift_cm⁻¹": -8.5}], "anharmonic_in_r²SCAN": {"fundamental_cm⁻¹": 3082, "change_from_the_harmonic_%": -7.3, "first_overtone_cm⁻¹": 5890, "fundamental_with_D_cm⁻¹": 2311, "ratio_of_H's_to_D's": 1.334, "change_in_C#2–H#1_in_Å_and_energy_in_eV": ["-0.265 2.589", "-0.133 0.460", "0.000 0.000", "0.133 0.243", "0.265 0.704", "0.398 1.138", "0.531 1.445"]}, "by_method_cm⁻¹": {"r²SCAN": 3325, "HSE06": 3289, "PBEsol": 3047, "RPBE": 3175}, "methods'_range_as_%_of_their_mean": 8.6}, {"r²SCAN_wavenumber_cm⁻¹": 1503, "degeneracy": 2, "split_in_this_cell_into_cm⁻¹": [1518, 1488], "lies": "11% above the host's phonon bands", "motion": "H#1 moves across its bond to C#2: a bend, or wag.", "shares_of_its_kinetic_energy": {"H#1": 0.59, "C#8": 0.06, "C#2": 0.06, "C#5": 0.05, "C#7": 0.05, "C#4": 0.04, "C#6": 0.04}, "isotopes_in_r²SCAN": [{"change": "D in place of H at H#1", "no_value": "It then mixes with other modes, or no longer counts as local."}], "by_method_cm⁻¹": {"r²SCAN": 1518, "HSE06": 1536, "PBEsol": 1486, "RPBE": 1512}, "methods'_range_as_%_of_their_mean": 3.4}], "light_atoms_in_r²SCAN": [{"atom": "H#1", "neighbours_Å": {"C#2": 1.032}, "principal_axes": [{"axis": "-0.58 0.57 -0.58", "force_constant_eV/Å²": 38.3, "own_wavenumber_cm⁻¹": 3216, "quartiles_cm⁻¹": [3320, 3320, 3320]}, {"axis": "0.28 0.81 0.51", "force_constant_eV/Å²": 6.77, "own_wavenumber_cm⁻¹": 1351, "quartiles_cm⁻¹": [1080, 1520, 1520]}, {"axis": "0.76 0.14 -0.63", "force_constant_eV/Å²": 6.28, "own_wavenumber_cm⁻¹": 1301, "quartiles_cm⁻¹": [1030, 1490, 1490]}], "harmonic_zero_point_energy_saved_by_D_meV": 104}], "bonds_by_method_Å": {"H#1–C#2": {"r²SCAN": 1.032, "HSE06": 1.038, "PBEsol": 1.06, "RPBE": 1.047}}, "host_crystal": {"primitive_cell_Å": ["0.0000 1.7799 -1.7799", "-1.7799 -1.7799 0.0000", "0.0000 1.7799 1.7799"], "supercell_matrices": {"96 sites": [[2, 4, 4], [0, 4, 1], [-2, 0, 3]]}}, "run_times": ["r²SCAN relaxation, force constants and local modes, in VASP, in the small cell (97 atoms): 1,410 s on 16 vCPUs (AMD EPYC).", "HSE06 relaxation and displacements, in VASP, in the small cell (97 atoms): 1,055 s on 16 vCPUs (AMD EPYC).", "PBEsol relaxation and displacements, in VASP, in the small cell (97 atoms): 273 s on 16 vCPUs (AMD EPYC).", "RPBE relaxation and displacements, in VASP, in the small cell (97 atoms): 188 s on 16 vCPUs (AMD EPYC).", "r²SCAN single point at another spin, in VASP, in the small cell (97 atoms): 133 s on 16 vCPUs (AMD EPYC)."]}